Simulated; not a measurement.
{"formula": "Ag2V2O7", "space_group": "Fdd2", "property": "band gap", "method": {"name": "HSE06, without phonons or spin–orbit coupling", "program": "dft", "known_error": "We have no test on such magnets, and in our tests on 44 magnetic insulators of 3d metals HSE06 missed the measured gap by 0.7 eV on average."}, "notes": ["HSE06's band edges were sought on its k-mesh, at points where the ground state's bands lie at or near their edges, and where its own levels pointed to a narrower gap. So a place that symmetry doesn't fix is usually taken from those bands, and is only rough.", "Coordinates of k are in the reciprocal axes of the conventional cell.", "The remaining notes are on the crystal's structure and ground state.", "r²SCAN can choose the wrong magnetic order, or give one to a crystal that really has none."], "caution": "The crystal's structure or ground state is in some doubt; see the notes after the results.", "structure": {"cell": {"a": 8.463, "b": 22.087, "c": 6.755}, "sites": [["Ag", "16b", 0.0976, 0.0774, 0], ["V", "16b", 0.1024, 0.3008, 0.7327], ["O", "8a", 0, 0, 0.4033], ["O", "16b", 0.0623, 0.2386, 0.2782], ["O", "16b", 0.0732, 0.3518, 0.537], ["O", "16b", 0.0822, 0.0853, 0.6882]], "relaxed_in": "r²SCAN", "starting_structure": "a guess, made by putting other elements into another crystal's structure, and relaxing or resizing it with learned potentials"}, "values": {"band_gap_eV": 1.9, "gap_type": "indirect", "valence_top_at": "near k = (0, 0, 0.49)", "conduction_bottom_at": "Γ", "least_direct_gap_eV": 1.93, "least_direct_gap_at": "near k = (0.04, 0.08, 0.64)", "sizes_of_the_largest_moments_within_atomic_spheres_μB": {"Ag": 0.51}}, "ground_state": {"method": "r²SCAN", "program": "dft", "energy_above_hull_meV_per_atom": 63, "band_gap_eV": 0.61, "magnetic_order": "antiferromagnetic"}, "notes_on_the_results": {"notes": ["The remaining notes are on the crystal's structure and ground state.", "Another structure of this formula, one built by analogy with a form of Cu₂V₂O₇, in space group C2/c, lies 9 meV per atom below the crystal."]}, "run_times": {"this_property": ["HSE06 single point with band energies (22 atoms, 25 k-points, bands at 7 k-points, spin-polarised): 3.5 min on 16 vCPUs (Intel Xeon)."]}}